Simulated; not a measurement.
{"formula": "NaSr2CmTi4O12", "space_group": "P-42m", "property": "magnetic ordering temperature, exchange couplings and magnons", "method": {"name": "r²SCAN fit to collinear orders' energies, with a classical Monte Carlo", "program": "The DFT code and UppASD 6.0.2", "known_error": "Our tests had too few crystals with such spins to give its error."}, "notes": ["These values belong to the calculated collinear order, which may well not be the real one, and another order would have others.", "The couplings are from the energies of collinear orders, with the relaxed crystal held. 10 runs were made, in cells of up to 40 atoms. The k-meshes have 18 to 27 points.", "The remaining notes are on the crystal's structure and ground state.", "One compound that might be among its lowest competing phases, Na₉Sr₂Cm₉Ti₂₀O₆₀ (structure by analogy, space group Pm, with 100 atoms in its primitive cell), went uncalculated, so the energy above the hull may be too low.", "Nearly all the compounds of Cm from which the hull is built are copies of like elements' compounds, so a missing competing phase is likelier than usual.", "The gap in r²SCAN is typically 20 to 30% too narrow, by our tests.", "With spin–orbit coupling a gap in r²SCAN is usually too narrow, so it needn't be nearer the real one than the gap without.", "r²SCAN can choose the wrong magnetic order, or give one to a crystal that really has none."], "caution": "Some of these results are doubtful; see the notes after them.", "structure": {"cell": {"a": 5.45, "c": 7.822}, "sites": [["Na", "1a", 0, 0, 0], ["Sr", "1b", 0.5, 0.5, 0.5], ["Sr", "1c", 0, 0, 0.5], ["Cm", "1d", 0.5, 0.5, 0], ["Ti", "4m", 0, 0.5, 0.2463], ["O", "2e", 0.5, 0, 0], ["O", "2f", 0.5, 0, 0.5], ["O", "4n", 0.215, 0.215, 0.2492], ["O", "4n", 0.2964, 0.2964, 0.7598]], "relaxed_in": "r²SCAN", "starting_structure": "a guess, made by putting other elements into another crystal's structure, with its cell estimated from like compounds, by learned potentials and a fit to DFT's volumes"}, "values": {"curie_temperature_K": null}, "ground_state": {"method": "r²SCAN", "program": "dft", "energy_above_hull_meV_per_atom": 16, "magnetic_order": "ferromagnetic", "kind_of_order_is_decided_in_this_method": false}, "notes_on_the_results": {"notes": ["The fit is too poor for any of the figures below to be given as a value. Such a misfit comes from couplings of more than two spins, from orbitals that are filled differently in different orders, or from longer couplings than could be fitted.", "They are fitted to E = −Σ J e·e over pairs of unit vectors, so a positive J favours parallel spins. There are 3 couplings, out to 7.8 Å, which take in those of longer bonds. Of the couplings, 2 are too small to tell from none, and taken as none. The fit misses the energies by 0.00 meV per spin, where those energies span 0.02 meV per spin. The spins are Cm 7.0 μB, by the orders' net moments. Spin–orbit coupling is left out, and the functional describes the f moments of Cm badly, so what follows may be far from the truth.", "No coupling reaches 0.01 meV, so its spins are as good as free, and there are no values.", "The remaining notes are on the crystal's structure and ground state.", "The magnetic order is undecided, since the lowest states are too close to rank with confidence.", "The gap depends on the order: in r²SCAN and on the same k-points, another state, with opposed spins and no net moment, has a gap that is 0.15 eV wider."]}, "run_times": {"this_property": ["r²SCAN single point, 4 runs (40 atoms, 24 k-points, spin-polarised): 26 to 57 s each on 16 vCPUs (Intel Xeon), summing to 2.8 min.", "r²SCAN single point, 6 runs (40 atoms, spin-polarised): from 84 s (3×3×3 k-mesh) to 3.4 min (18 k-points) on 4 vCPUs (Intel Xeon), summing to 14 min.", "Together these used 1.7 vCPU-hours."]}}